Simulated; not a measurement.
{"title": "Diffusion of Ir through TiSi, as an interstitial", "series": ["Guests in TiSi, between the sites", "Ir in silicides, between the sites"], "method": "Plane-wave PAW DFT in our DFT code, in a neutral periodic cell of the ideal crystal, of fixed size, at 0 K, with no zero-point energy or spin–orbit coupling. The learned potential PET-MAD-S 1.6 proposed starting structures, and gives none of the values. r²SCAN relaxed them with quicker settings: a 2×2×2 k-mesh, a smearing of 0.2 eV, coarser grids, larger cores for a host's late metals, and plane waves that fade out around 390 eV. r²SCAN's energies are single points at those structures, on a 6×6×5 mesh (interpolated from a coarser one) with that cutoff at 570 eV and a search for lower electronic and magnetic states, and are extrapolated from a smearing of 0.1 eV to none. PBEsol, RPBE and optB86b-vdW gave single points on the coarse mesh, with spin only where r²SCAN has moments and with those structures stretched to each one's own lattice, and take r²SCAN's correction for the mesh.", "search": "The potential found 11 forms and tried 56 paths between them. r²SCAN then made 16 relaxations, screened the saddles that could matter by single points, and made 2 climbing-image elastic bands, from bent starts. No saddle's vibrations were calculated. The search lets the guest push out a host atom that stays near, but adds no other defect to the ideal crystal. This is diffusion through the perfect lattice, while in a real film grain boundaries are often much faster.", "definitions": "The migration barrier is the highest saddle of the lowest path found on which the guest can travel without end, over the defect's lowest form. The highest saddle over the guest's own element is the solution energy plus the barrier. The guest comes from face-centred cubic Ir. A relaxation volume is by how much the defect would swell the crystal at a fixed shape (which the bulk modulus also assumes), and directions are on the conventional cell's three axes.", "known_errors": "Interstitials' barriers in compounds haven't been checked against measurements. In tests, a final mesh 1.6 times as dense moved 9 barriers by 0.01 eV on average (0.4% of their size, and 0.03 eV at most), and 21 vacancies' formation energies by 0.03 eV on average (1.4% of their size, and 0.13 eV at most). Cells of twice the size moved 14 barriers by 0.09 eV on average (3.0% of their size, and 0.39 eV at most), and 12 vacancies' formation energies by 0.07 eV on average (2.3% of their size, and 0.29 eV at most). VASP in our DFT code's place moved 7 barriers by 0.01 eV on average (0.3% of their size, and 0.02 eV at most), and 4 vacancies' formation energies by 0.01 eV on average (0.3% of their size, and 0.02 eV at most). The search can miss a lower path or form. Of 53 routes that a test searched again, twice as hard and with other potentials, 4 ended with a saddle or a resting form over 0.1 eV lower, and 2 with one that much higher, by up to 23% of the barrier. ", "host": {"name": "TiSi", "structure": "FeB type", "space_group": "Pnma (62)", "r²SCAN lattice constants, Å": [6.507, 3.631, 4.99], "r²SCAN bulk modulus, GPa": 155, "supercell": "96 sites, at least 11.91 Å from their images", "formation energy, eV per atom": {"r²SCAN": -0.8, "PBEsol": -0.85, "RPBE": -0.74, "optB86b-vdW": -0.77}, "r²SCAN mean Bader charges, e": {"Ti": 1.26, "Si": -1.26}, "r²SCAN chemical potentials, in eV from the pure elements'": {"Ti-rich": {"Ti": 0.0, "Si": -1.61}, "Si-rich": {"Ti": -1.61, "Si": 0.0}}}, "values": {"migration barrier, eV": {"r²SCAN": 1.72, "PBEsol": 1.63, "RPBE": 1.59, "optB86b-vdW": 1.54}, "solution energy, eV": {"r²SCAN": 3.05, "PBEsol": 3.2, "RPBE": 2.86, "optB86b-vdW": 3.1}, "highest saddle over the guest's own element, eV": {"r²SCAN": 4.76, "PBEsol": 4.82, "RPBE": 4.45, "optB86b-vdW": 4.64}, "directions": "That barrier is for travel along [0 1 0] or any equivalent.", "migration barrier in all three dimensions, eV": {"r²SCAN": 1.75, "PBEsol": 1.66, "RPBE": 1.59, "optB86b-vdW": 1.57}, "agreement": "r²SCAN, PBEsol, RPBE and optB86b-vdW put the migration barrier from 1.54 to 1.72 eV, a spread of 10% of r²SCAN's value."}, "rates": {"about": "Each is log₁₀ of a rate in s⁻¹, as ν exp(−E/kT) with that functional's energy. ν is 2.8 THz, the frequency in a sine-shaped well of the limiting hop's r²SCAN height, length and mass. That leaves out the entropy and the number of equivalent hops, which can add two or more decades, and an error of 0.1 eV is 0.75 decades at 400 °C.", "one interstitial's passages over the highest saddle": {"100 °C": {"r²SCAN": -10.7, "PBEsol": -9.5, "RPBE": -9.0, "optB86b-vdW": -8.3}, "400 °C": {"r²SCAN": -0.4, "PBEsol": 0.3, "RPBE": 0.5, "optB86b-vdW": 0.9}, "800 °C": {"r²SCAN": 4.4, "PBEsol": 4.8, "RPBE": 5.0, "optB86b-vdW": 5.2}}}, "the lowest form, in r²SCAN": {"form": "The guest lies off the sites, 1.94 Å from the nearest.", "guest's nearest atoms' distances, Å": {"Si": [2.32, 2.45, 2.45, 2.46], "Ti": [2.36, 2.39, 2.39, 2.45]}, "guest's Bader charge, e": -2.07, "guest's Bader volume, Å³": 20.3, "guest's moment, μB": 0.0, "relaxation volume, Å³": 25.3, "atoms around the guest (x y z from it, Å)": "Si -1.09 0.00 -2.05; Ti -2.27 0.00 0.66; Ti 0.53 -2.11 -0.97; Ti 0.53 2.11 -0.97; Si -0.43 -1.81 1.59; Si -0.43 1.81 1.59; Ti 1.60 0.00 1.85; Si 2.28 0.00 -0.92; Si -1.04 0.00 3.10; Si 2.86 -1.86 0.52; Si 2.86 1.86 0.52"}, "the highest saddle, in r²SCAN": {"on a hop in which": "the guest moves 2.38 Å", "guest's nearest atoms' distances, Å": {"Ti": [2.19, 2.21], "Si": [2.26, 2.27]}, "guest's Bader charge, e": -2.05, "guest's Bader volume, Å³": 22.1, "guest's moment, μB": 0.0, "relaxation volume, Å³": 25.9, "atoms around the guest (x y z from it, Å)": "Ti -1.59 -1.15 -0.97; Ti 1.59 1.13 1.04; Si 0.33 0.99 -2.00; Si -0.29 -0.96 2.04; Ti 2.16 -0.88 -1.81; Ti -2.13 0.88 1.86; Ti -1.15 2.68 -0.62; Ti 1.17 -2.67 0.68; Si 0.30 -2.71 -1.78; Si -3.04 0.92 -0.72; Si -0.28 2.72 1.84; Si 3.07 -0.91 0.78; Si -0.30 -0.92 -3.31"}, "path": {"about": "Energies here are r²SCAN's with the quicker settings, over form A, which is the lowest with the final ones. These hops can be repeated without end, and each round advances the guest by 1.82 Å along [0 1 0] on average.", "forms": {"A": {"energy, eV": 0.0, "form": "The guest lies off the sites, 1.94 Å from the nearest."}}, "hops": [{"from": "A", "to": "A", "in which": "the guest moves 2.38 Å", "top, eV": 1.73}]}, "run_times": ["r²SCAN relaxation of the perfect supercell, in our DFT code (96 atoms): 67 s on 16 vCPUs (AMD EPYC).", "r²SCAN single points at the full cutoff, on the fine mesh with a search for lower electronic states, and on the coarse mesh, in our DFT code, 4 runs (96 to 97 atoms): 30 to 45 s each on one H100.", "single points in PBEsol, RPBE, optB86b-vdW, in our DFT code, 2 runs (96 to 97 atoms): 18 to 19 s each on one H100.", "relaxations of a reference crystal or molecule in each functional, in our DFT code, 8 runs (1 to 8 atoms): 8 to 177 s each on 8 vCPUs (AMD EPYC, AMD EPYC 9755, Intel Xeon Platinum 8259CL).", "a search for forms and paths with the learned potential PET-MAD-S 1.6, which only proposes structures (97 atoms): 1,409 s on 8 vCPUs (AMD EPYC).", "a stretch of the search for the lowest path, which is many r²SCAN relaxations and elastic bands, in our DFT code (97 atoms): 144 s on one H100."]}